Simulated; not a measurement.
{"material": "amorphous As₅Ge₅Si₅Te₈₅", "family": "chalcogenide glasses", "design": {"Ge": 5, "As": 5, "Sb": 0, "Si": 5, "Ga": 0, "chalcogens": {"Te": 100}}, "nominal_atomic_percent": {"As": 5, "Ge": 5, "Si": 5, "Te": 85.0}, "method": "One small cell of this glass, which a learned potential quenched from the melt. r²SCAN-D3 in the DFT code relaxed the atoms without spin, in a cell whose volume the potential had set, and HSE06 was run on the result. A gap lies between a cell's highest filled and lowest empty levels at Γ. The gap without tail states leaves about four orbitals per hundred atoms out of each band. The formation energy is from the elements' crystals, with no correction. The quench is many orders of magnitude faster than any real melt's, and the glass has no hydrogen or pores, so a deposited film may be denser or lighter. This composition may crystallise or unmix when it is really melted. In tests r²SCAN-D3 lowered the potential's resting cells by 20 to 75 meV/atom, so the potential's structures are approximate.", "check_against_measurements": "None of these values has been checked against measurements.", "atoms_in_the_cell": {"As": 4, "Ge": 4, "Si": 4, "Te": 68}, "shows_crystalline_order": false, "formation_energy_ev_per_atom": 0.088, "r2scan_gap_ev": 0.551, "r2scan_gap_without_tail_states_ev": 0.968, "hse06_gap_ev": 0.81, "hse06_gap_without_tail_states_ev": 1.298, "relaxation": {"converged": true, "steps": 46, "energy_change_ev": -3.727, "largest_force_left_ev_per_angstrom": 0.043}, "structure_from_the_learned_potential": {"cubic_cell_side_angstrom": 14.187, "positions_angstrom": {"As": [[1.873, 14.186, 12.017], [6.204, 7.562, 11.56], [3.728, 1.181, 5.047], [3.338, 13.012, 2.73]], "Ge": [[10.495, 1.729, 1.899], [11.02, 13.634, 6.657], [10.485, 13.491, 2.535], [4.99, 0.262, 8.595]], "Si": [[3.423, 0.818, 1.403], [13.595, 6.217, 9.416], [5.889, 0.167, 4.966], [9.303, 10.05, 0.813]], "Te": [[11.929, 1.713, 13.891], [6.895, 9.388, 1.339], [9.293, 12.825, 4.803], [4.177, 7.772, 13.23], [9.448, 2.117, 12.625], [5.633, 12.058, 13.624], [4.901, 0.72, 13.518], [6.182, 12.799, 6.938], [7.5, 5.628, 12.8], [11.412, 5.44, 1.298], [1.063, 1.293, 0.586], [11.938, 1.853, 6.162], [13.706, 1.538, 8.399], [0.359, 2.143, 3.171], [7.103, 11.996, 11.061], [5.952, 12.843, 2.94], [3.207, 11.187, 6.228], [10.093, 13.805, 9.108], [11.343, 2.01, 9.901], [6.773, 0.545, 10.538], [5.915, 8.901, 5.754], [4.293, 2.69, 2.906], [3.531, 8.943, 2.617], [1.148, 5.919, 12.735], [0.943, 9.789, 3.276], [1.695, 2.323, 10.839], [9.462, 7.783, 4.216], [2.912, 11.646, 0.512], [6.833, 4.224, 4.616], [0.056, 8.072, 14.124], [1.21, 9.197, 5.973], [11.146, 10.557, 11.481], [10.928, 9.593, 6.892], [4.291, 2.456, 7.305], [0.534, 4.576, 5.809], [1.49, 5.21, 8.345], [9.211, 12.535, 0.409], [7.954, 1.639, 4.9], [0.108, 13.805, 4.348], [9.466, 5.651, 10.356], [9.916, 8.614, 12.974], [12.767, 11.657, 6.751], [13.699, 13.338, 11.191], [10.978, 9.579, 2.643], [3.573, 3.483, 12.822], [5.539, 3.594, 10.677], [7.103, 8.616, 8.23], [8.157, 2.342, 0.903], [7.506, 6.85, 2.372], [11.499, 5.928, 8.03], [12.891, 12.499, 2.318], [13.866, 8.703, 9.782], [1.68, 13.286, 7.31], [5.4, 5.142, 0.576], [4.356, 6.626, 6.101], [8.678, 5.413, 6.324], [8.059, 3.946, 8.711], [12.974, 5.008, 11.552], [13.783, 6.521, 2.221], [13.342, 11.303, 13.038], [3.072, 9.92, 11.76], [2.42, 8.702, 9.336], [8.931, 10.729, 8.503], [12.887, 6.629, 5.578], [3.13, 12.919, 9.751], [4.763, 6.168, 9.814], [3.401, 6.323, 3.521], [11.044, 3.758, 3.463]]}}, "structure_relaxed_by_dft": {"cubic_cell_side_angstrom": 14.187, "positions_angstrom": {"As": [[2.147, 14.002, 11.385], [6.243, 7.657, 11.452], [3.897, 0.938, 5.446], [3.181, 12.959, 3.027]], "Ge": [[10.312, 1.941, 1.878], [11.07, 13.618, 6.548], [10.464, 13.638, 2.366], [5.006, 14.127, 8.672]], "Si": [[3.311, 0.761, 1.71], [13.529, 6.012, 9.191], [6.019, 0.004, 4.973], [9.446, 10.256, 0.959]], "Te": [[11.455, 1.93, 13.719], [7.23, 9.167, 1.409], [9.38, 12.834, 4.676], [4.261, 8.099, 13.13], [8.881, 2.222, 12.701], [4.887, 11.832, 13.75], [4.768, 0.538, 13.801], [6.52, 12.77, 6.998], [7.834, 5.963, 12.67], [11.644, 5.839, 1.778], [1.186, 1.434, 0.581], [12.316, 1.632, 5.886], [13.816, 2.06, 9.356], [13.897, 1.569, 2.947], [7.282, 11.759, 11.253], [5.837, 12.685, 2.968], [3.483, 11.164, 6.183], [9.809, 14.042, 8.826], [10.253, 2.488, 9.371], [6.633, 0.197, 10.745], [5.777, 9.402, 5.734], [3.838, 2.616, 3.413], [3.316, 8.979, 2.575], [1.117, 4.915, 12.353], [0.712, 9.217, 3.506], [2.146, 2.288, 10.414], [9.359, 8.233, 4.545], [2.419, 11.679, 0.838], [6.474, 4.115, 4.77], [0.926, 6.806, 0.17], [1.462, 9.385, 6.293], [11.362, 11.273, 11.789], [11.006, 9.58, 6.987], [4.921, 2.316, 7.472], [0.804, 5.068, 5.336], [1.487, 5.135, 8.163], [8.841, 12.677, 0.513], [7.962, 1.65, 4.638], [14.121, 12.987, 3.464], [9.243, 6.114, 10.276], [10.237, 9.116, 12.994], [12.775, 11.708, 7.096], [13.761, 13.726, 11.232], [11.062, 9.845, 2.929], [4.013, 3.762, 13.555], [5.591, 3.525, 11.24], [7.114, 8.814, 8.199], [7.821, 2.036, 1.157], [8.387, 6.808, 2.294], [11.681, 5.616, 7.513], [12.524, 12.346, 1.312], [13.727, 8.422, 9.935], [0.42, 0.466, 7.102], [5.489, 5.593, 0.87], [4.449, 7.115, 6.32], [8.368, 5.354, 6.325], [7.851, 4.053, 8.84], [12.721, 4.723, 11.235], [0.142, 5.045, 2.156], [14.133, 11.017, 12.228], [3.374, 10.122, 11.293], [2.273, 8.466, 9.358], [9.075, 10.525, 9.074], [13.071, 7.045, 5.595], [2.656, 12.872, 8.995], [5.012, 5.863, 9.848], [4.254, 6.506, 3.437], [10.715, 4.022, 3.541]]}}, "run_times": ["a learned potential's quench at 0.5 K/ps in LAMMPS, 4 melts to a run, 4 runs (400 atoms): 4,017 to 5,995 s each on 4 vCPUs (AMD EPYC).", "a learned potential's quench of 6 small cells in LAMMPS (80 atoms): 265 s on 4 vCPUs (AMD EPYC).", "r²SCAN-D3 relaxation, 6 runs (80 atoms): 149 to 607 s each on 16 vCPUs (AMD EPYC, Intel Xeon).", "r²SCAN-D3 single point, 6 runs (80 atoms): 10 to 29 s each on 16 vCPUs (AMD EPYC, Intel Xeon).", "HSE06 single point, 6 runs (80 atoms): 39 to 86 s each on 16 vCPUs (AMD EPYC, Intel Xeon)."]}